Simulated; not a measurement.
{"series": "Thermal ALD on γ-TiAl(110) with AlH3(N(CH3)3)", "what_changes": "the metal's precursor", "about": "These values are gathered from the members' own records, and the series may have further members that aren't given here. A pair of members is compared in the methods that have both. The methods disagree on it if two put it in opposite orders, each by more than any stated margin, and it's otherwise too close to tell if one is within that margin. Signs are counted likewise. A percentage is null where the mean size is within the margin. Agreement between methods doesn't show that they're right.", "quantities": [{"quantity": "the lowest temperature at which the precursor by itself goes on depositing its metal, or a carbide, nitride, oxide or phosphide of it, in K", "methods_and_checks": ["Our own mean-field simulations of thermal ALD on one face of the film, every 25 °C from 50 to 650 °C, with rate constants from plane-wave DFT: rev-vdW-DF2's structures and vibrations, and each functional's single points. Doses are 10 Pa of the precursor for 2 s and 100 Pa of each co-reactant for 10 s. optB88-vdW is close kin to rev-vdW-DF2, and RPBE has no dispersion, which can give a molecule a false barrier to landing. The model has only the film's own surface and buries free carbon only where a quantity says so, so it can miss the decomposition that ends a real window. It assumes that by-products never return, so that an uphill cycle can run, that a dose of Si or B limits itself, and that just one layer of a compound film can react in a cycle, and mixes freely. It also assumes that H and a co-reactant's own species don't crowd the precursor's, though in DFT's layers they do. Many windows rest on that, so a note gives rev-vdW-DF2's value with shared crowding where it differs. Each cycle has its own list of steps, whose choice can change a carbon-bearing precursor's growth hundreds of times, and decide whether there is any. A full layer can jam, since a step's products need their whole size in it, which can give a false lack of growth. Growth can be very sensitive to those sizes: making one residue 7% smaller cut one cycle's a hundredfold, and giving fragments that differ only in H their own sizes, in place of one, moved some onsets by over 200 K, in several functionals alike. Growth counts as the film's where it's near its composition, the precursor doesn't go on depositing with its residues, and no one foreign solid stays favoured, with over one atom a nm² of its foreign elements on the face, through all the doses (in unlimited growth, the precursor's) of the last cycle, or of most of the last ones where they swing. One usually is after some dose, so a real film may be impure. Growth doesn't count as self-limited where a longer dose of the precursor, or of a co-reactant with Al or Zn, was found to raise the deposit steeply, to several layers. All four functionals put every checked deposition from a halide, a carbonyl or RuO4 too far uphill, by about half of its enthalpy's mean size, so a lack of growth, or etching, may be false even where they agree. This model missed our pass mark against published processes (70% of each outcome right, and temperatures within 50 K, better than guessing their median and 75% in order). So did an earlier version, whose cases guided its changes. It ran at its own doses, on flat faces, and is fitted to no case, but wasn't built blind to any. Growth counted, self-limited or not, at any temperature that the paper tried, unless one foreign solid stayed favoured. The figures are rev-vdW-DF2's. Its new cases are too few for a pass. Of 6 processes that grew the metal, it grew it in 3, but all of those are just old cases with one more dose. In 6 that grew an oxide or a nitride, it grew no metal, but nothing else either. For 7 precursors, its temperatures of decomposition were a mean 219 K from the published ones (42% of the absolute temperature; +162 K with its sign), or 120 K (23%; +40 K) if their carbon can become graphite, against 85 K for guessing their median. Many of the published ones are only upper bounds, and one is disputed. On the old cases, which are no test of the changes, it grew the metal in 19 of the 24 that did (RPBE in 4, and rev-vdW-DF2 in 2 if every adsorbate crowds every other), and wrongly in 3 of the 11 that didn't. It was off by 78 K (16%; +58 K) in 18 lowest reported temperatures of growth, against 47 K for guessing, and by 267 K (50%; +255 K) in 8 of decomposition, or 126 K (24%; +37 K) with graphite, against 86 K. Temperatures outside 50 to 650 °C count as those ends, and without graphite 9 of the 15 precursors didn't decompose below 650 °C. Most of the processes that grew the metal burn the ligands of Ru, Rh or Ir, and none confirms the model's growth from a chloride, or of a silicide or an aluminide. The model also missed our pass mark on published processes for Co, Cu, Ni, Pt, W and four nitrides, with no silicide or aluminide among them. They were listed beforehand, but the model was then changed after runs on closely related cycles, and a few weren't calculated. In rev-vdW-DF2 it grew the metal in 13 of 15 that did (7 if every adsorbate crowds every other, and 4 in RPBE), though two of those were only a Cu precursor's own decomposition. The count stayed at 13 until more of nitrogen's steps were added, which made it 14, but that came after these results had been seen, so the gain is no test. It grew the metal in just 2 of 12 more that had been set aside as poorer tests. It grew a conducting nitride in 2 of 10 that did, and only from 450 °C. Of 28 that gave an oxide, another nitride or nothing, it wrongly grew the conductor in 11 (4 with that crowding), and nothing in 14. With O₂ or O₃ as the only co-reactant, all 12 processes of Co, Cu, Ni and W really gave oxides, but it gave the metal in 7. It was off by a mean 122 K (23% of the absolute temperature; +89 K with its sign) in 11 lowest reported temperatures of growth, most of all on the nitrides, against 79 K for guessing their median. In 11 temperatures of decomposition, many only bounds and none on Cu or Ni, it was off by 264 K (51%; +264 K), or 135 K (26%; +84 K) with graphite, against 66 K. Those figures count as 650 °C the 2 that didn't grow below that, and the 7 that didn't decompose (1 with graphite)."], "members": [{"member": "Ti(C6H6)2", "note": "No temperature can be given in rev-vdW-DF2, r²SCAN+rVV10, optB88-vdW and RPBE. The precursor's carbon has no sink in the model's main runs, so any that stays shuts the face, and limits the growth by assumption. A lack of deposition by the precursor alone, or a window's upper end, is therefore no sign that it's stable. In the other limit, if its carbon can also become graphite with no barrier, which may be too easy, the precursor alone first goes on depositing at 325 °C in rev-vdW-DF2. Only bare C atoms and chains become graphite, so any other fragments can jam the face, and delay that by over 100 K. Near or below the simulated amounts of C*, DFT's layers rebuild the face or react, so their saturation is unsure, and a real face may go on reacting."}, {"member": "Ti(CH3)Cl3", "note": "No temperature can be given in rev-vdW-DF2 and optB88-vdW. With shared crowding, 523 K. Any metal from the precursor by itself grows at this compound face's rates, though it would soon cover the face, so such growth may be false. The precursor's carbon has no sink in the model's main runs, so any that stays shuts the face, and limits the growth by assumption. A lack of deposition by the precursor alone, or a window's upper end, is therefore no sign that it's stable. In the other limit, if its carbon can also become graphite with no barrier, which may be too easy, the precursor alone first goes on depositing at 175 °C in rev-vdW-DF2. Only bare C atoms and chains become graphite, so any other fragments can jam the face, and delay that by over 100 K. TiCl3 leaves as fast as its vapour pressure in the model allows at 200 °C in r²SCAN+rVV10. That rate is an upper bound, and the pressure can be several powers of ten off, so any etching, onset or end of growth there is unsure. Near or below the simulated amounts of C*, DFT's layers rebuild the face or react, so their saturation is unsure, and a real face may go on reacting."}, {"member": "Ti(CH3CH(CH3)O)4", "note": "No temperature can be given in rev-vdW-DF2, r²SCAN+rVV10, optB88-vdW and RPBE. The precursor's carbon has no sink in the model's main runs, so any that stays shuts the face, and limits the growth by assumption. A lack of deposition by the precursor alone, or a window's upper end, is therefore no sign that it's stable. In the other limit, if its carbon can also become graphite with no barrier, which may be too easy, the precursor alone still stops up to 650 °C in rev-vdW-DF2. Other residues, or fragments that don't reach bare C, can still shut the face, so that is no sign of stability either. Near or below the simulated amounts of C* and O*, DFT's layers rebuild the face or react, so their saturation is unsure, and a real face may go on reacting."}, {"member": "Ti(N(CH3)2)2Cl2", "note": "No temperature can be given in r²SCAN+rVV10 and RPBE. With shared crowding, 648 K. Any metal from the precursor by itself grows at this compound face's rates, though it would soon cover the face, so such growth may be false. The precursor's carbon has no sink in the model's main runs, so any that stays shuts the face, and limits the growth by assumption. A lack of deposition by the precursor alone, or a window's upper end, is therefore no sign that it's stable. In the other limit, if its carbon can also become graphite with no barrier, which may be too easy, the precursor alone first goes on depositing at 400 °C in rev-vdW-DF2. Only bare C atoms and chains become graphite, so any other fragments can jam the face, and delay that by over 100 K. Near or below the simulated amounts of C* and N*, DFT's layers rebuild the face or react, so their saturation is unsure, and a real face may go on reacting.", "rev-vdW-DF2": 873.0, "optB88-vdW": 773.0}, {"member": "Ti(N(CH3)2)3Cp", "note": "No temperature can be given in rev-vdW-DF2, r²SCAN+rVV10, optB88-vdW and RPBE. The precursor's carbon has no sink in the model's main runs, so any that stays shuts the face, and limits the growth by assumption. A lack of deposition by the precursor alone, or a window's upper end, is therefore no sign that it's stable. In the other limit, if its carbon can also become graphite with no barrier, which may be too easy, the precursor alone still stops up to 650 °C in rev-vdW-DF2. Other residues, or fragments that don't reach bare C, can still shut the face, so that is no sign of stability either. Near or below the simulated amounts of C* and N*, DFT's layers rebuild the face or react, so their saturation is unsure, and a real face may go on reacting."}, {"member": "Ti(N(CH3)2)4", "note": "No temperature can be given in rev-vdW-DF2, r²SCAN+rVV10, optB88-vdW and RPBE. The precursor's carbon has no sink in the model's main runs, so any that stays shuts the face, and limits the growth by assumption. A lack of deposition by the precursor alone, or a window's upper end, is therefore no sign that it's stable. In the other limit, if its carbon can also become graphite with no barrier, which may be too easy, the precursor alone still stops up to 650 °C in rev-vdW-DF2. Other residues, or fragments that don't reach bare C, can still shut the face, so that is no sign of stability either. Near or below the simulated amounts of C*, CN* and N*, DFT's layers rebuild the face or react, so their saturation is unsure, and a real face may go on reacting."}, {"member": "TiBr4", "note": "None up to 923 K in rev-vdW-DF2, r²SCAN+rVV10, optB88-vdW and RPBE. TiBr3 leaves as fast as its vapour pressure in the model allows at 200 °C in r²SCAN+rVV10; 200 to 225 °C in optB88-vdW. That rate is an upper bound, and the pressure can be several powers of ten off, so any etching, onset or end of growth there is unsure."}, {"member": "TiCl4", "note": "None up to 923 K in rev-vdW-DF2, r²SCAN+rVV10, optB88-vdW and RPBE. TiCl3 leaves as fast as its vapour pressure in the model allows at 175 to 200 °C in rev-vdW-DF2; 200 °C in r²SCAN+rVV10; 225 °C in optB88-vdW. That rate is an upper bound, and the pressure can be several powers of ten off, so any etching, onset or end of growth there is unsure. Near or below the simulated amounts of Cl*, DFT's layers rebuild the face or react, so their saturation is unsure, and a real face may go on reacting."}, {"member": "TiCpCl3", "note": "No temperature can be given in rev-vdW-DF2, r²SCAN+rVV10, optB88-vdW and RPBE. The precursor's carbon has no sink in the model's main runs, so any that stays shuts the face, and limits the growth by assumption. A lack of deposition by the precursor alone, or a window's upper end, is therefore no sign that it's stable. In the other limit, if its carbon can also become graphite with no barrier, which may be too easy, the precursor alone first goes on depositing at 425 °C in rev-vdW-DF2. Only bare C atoms and chains become graphite, so any other fragments can jam the face, and delay that by over 100 K."}, {"member": "TiF4", "note": "None up to 923 K in rev-vdW-DF2, r²SCAN+rVV10, optB88-vdW and RPBE. AlF or AlF3 or TiF3 leaves as fast as its vapour pressure in the model allows at 275 to 300 and 375 °C in rev-vdW-DF2; 375 to 450 and 500 °C in r²SCAN+rVV10; 325 to 350 °C in optB88-vdW. That rate is an upper bound, and the pressure can be several powers of ten off, so any etching, onset or end of growth there is unsure."}, {"member": "TiI4", "note": "None up to 923 K in rev-vdW-DF2, r²SCAN+rVV10, optB88-vdW and RPBE. TiI3 (which is assumed to be as volatile as TiBr3) leaves as fast as its vapour pressure in the model allows at 200 to 225 °C in r²SCAN+rVV10; 200 to 225 °C in optB88-vdW. That rate is an upper bound, and the pressure can be several powers of ten off, so any etching, onset or end of growth there is unsure."}]}, {"quantity": "the lowest temperature at which one dose of the precursor by itself leaves a C atom a nm² in broken ligands, in K", "methods_and_checks": ["Our own mean-field simulations of thermal ALD on one face of the film, every 25 °C from 50 to 650 °C, with rate constants from plane-wave DFT: rev-vdW-DF2's structures and vibrations, and each functional's single points. Doses are 10 Pa of the precursor for 2 s and 100 Pa of each co-reactant for 10 s. optB88-vdW is close kin to rev-vdW-DF2, and RPBE has no dispersion, which can give a molecule a false barrier to landing. The model has only the film's own surface and buries free carbon only where a quantity says so, so it can miss the decomposition that ends a real window. It assumes that by-products never return, so that an uphill cycle can run, that a dose of Si or B limits itself, and that just one layer of a compound film can react in a cycle, and mixes freely. It also assumes that H and a co-reactant's own species don't crowd the precursor's, though in DFT's layers they do. Many windows rest on that, so a note gives rev-vdW-DF2's value with shared crowding where it differs. Each cycle has its own list of steps, whose choice can change a carbon-bearing precursor's growth hundreds of times, and decide whether there is any. A full layer can jam, since a step's products need their whole size in it, which can give a false lack of growth. Growth can be very sensitive to those sizes: making one residue 7% smaller cut one cycle's a hundredfold, and giving fragments that differ only in H their own sizes, in place of one, moved some onsets by over 200 K, in several functionals alike. Growth counts as the film's where it's near its composition, the precursor doesn't go on depositing with its residues, and no one foreign solid stays favoured, with over one atom a nm² of its foreign elements on the face, through all the doses (in unlimited growth, the precursor's) of the last cycle, or of most of the last ones where they swing. One usually is after some dose, so a real film may be impure. Growth doesn't count as self-limited where a longer dose of the precursor, or of a co-reactant with Al or Zn, was found to raise the deposit steeply, to several layers. All four functionals put every checked deposition from a halide, a carbonyl or RuO4 too far uphill, by about half of its enthalpy's mean size, so a lack of growth, or etching, may be false even where they agree. This model missed our pass mark against published processes (70% of each outcome right, and temperatures within 50 K, better than guessing their median and 75% in order). So did an earlier version, whose cases guided its changes. It ran at its own doses, on flat faces, and is fitted to no case, but wasn't built blind to any. Growth counted, self-limited or not, at any temperature that the paper tried, unless one foreign solid stayed favoured. The figures are rev-vdW-DF2's. Its new cases are too few for a pass. Of 6 processes that grew the metal, it grew it in 3, but all of those are just old cases with one more dose. In 6 that grew an oxide or a nitride, it grew no metal, but nothing else either. For 7 precursors, its temperatures of decomposition were a mean 219 K from the published ones (42% of the absolute temperature; +162 K with its sign), or 120 K (23%; +40 K) if their carbon can become graphite, against 85 K for guessing their median. Many of the published ones are only upper bounds, and one is disputed. On the old cases, which are no test of the changes, it grew the metal in 19 of the 24 that did (RPBE in 4, and rev-vdW-DF2 in 2 if every adsorbate crowds every other), and wrongly in 3 of the 11 that didn't. It was off by 78 K (16%; +58 K) in 18 lowest reported temperatures of growth, against 47 K for guessing, and by 267 K (50%; +255 K) in 8 of decomposition, or 126 K (24%; +37 K) with graphite, against 86 K. Temperatures outside 50 to 650 °C count as those ends, and without graphite 9 of the 15 precursors didn't decompose below 650 °C. Most of the processes that grew the metal burn the ligands of Ru, Rh or Ir, and none confirms the model's growth from a chloride, or of a silicide or an aluminide. The model also missed our pass mark on published processes for Co, Cu, Ni, Pt, W and four nitrides, with no silicide or aluminide among them. They were listed beforehand, but the model was then changed after runs on closely related cycles, and a few weren't calculated. In rev-vdW-DF2 it grew the metal in 13 of 15 that did (7 if every adsorbate crowds every other, and 4 in RPBE), though two of those were only a Cu precursor's own decomposition. The count stayed at 13 until more of nitrogen's steps were added, which made it 14, but that came after these results had been seen, so the gain is no test. It grew the metal in just 2 of 12 more that had been set aside as poorer tests. It grew a conducting nitride in 2 of 10 that did, and only from 450 °C. Of 28 that gave an oxide, another nitride or nothing, it wrongly grew the conductor in 11 (4 with that crowding), and nothing in 14. With O₂ or O₃ as the only co-reactant, all 12 processes of Co, Cu, Ni and W really gave oxides, but it gave the metal in 7. It was off by a mean 122 K (23% of the absolute temperature; +89 K with its sign) in 11 lowest reported temperatures of growth, most of all on the nitrides, against 79 K for guessing their median. In 11 temperatures of decomposition, many only bounds and none on Cu or Ni, it was off by 264 K (51%; +264 K), or 135 K (26%; +84 K) with graphite, against 66 K. Those figures count as 650 °C the 2 that didn't grow below that, and the 7 that didn't decompose (1 with graphite)."], "members": [{"member": "Ti(C6H6)2", "note": "None up to 923 K in RPBE. Perhaps lower in rev-vdW-DF2, r²SCAN+rVV10 and optB88-vdW. The precursor's carbon has no sink in the model's main runs, so any that stays shuts the face, and limits the growth by assumption. A lack of deposition by the precursor alone, or a window's upper end, is therefore no sign that it's stable. In the other limit, if its carbon can also become graphite with no barrier, which may be too easy, the precursor alone first goes on depositing at 325 °C in rev-vdW-DF2. Only bare C atoms and chains become graphite, so any other fragments can jam the face, and delay that by over 100 K. Near or below the simulated amounts of C*, DFT's layers rebuild the face or react, so their saturation is unsure, and a real face may go on reacting.", "rev-vdW-DF2": 323.0, "r²SCAN+rVV10": 323.0, "optB88-vdW": 323.0}, {"member": "Ti(CH3)Cl3", "note": "Any metal from the precursor by itself grows at this compound face's rates, though it would soon cover the face, so such growth may be false. The precursor's carbon has no sink in the model's main runs, so any that stays shuts the face, and limits the growth by assumption. A lack of deposition by the precursor alone, or a window's upper end, is therefore no sign that it's stable. In the other limit, if its carbon can also become graphite with no barrier, which may be too easy, the precursor alone first goes on depositing at 175 °C in rev-vdW-DF2. Only bare C atoms and chains become graphite, so any other fragments can jam the face, and delay that by over 100 K. TiCl3 leaves as fast as its vapour pressure in the model allows at 200 °C in r²SCAN+rVV10. That rate is an upper bound, and the pressure can be several powers of ten off, so any etching, onset or end of growth there is unsure. Near or below the simulated amounts of C*, DFT's layers rebuild the face or react, so their saturation is unsure, and a real face may go on reacting."}, {"member": "Ti(CH3CH(CH3)O)4", "note": "None up to 923 K in RPBE. With shared crowding, 348 K. The precursor's carbon has no sink in the model's main runs, so any that stays shuts the face, and limits the growth by assumption. A lack of deposition by the precursor alone, or a window's upper end, is therefore no sign that it's stable. In the other limit, if its carbon can also become graphite with no barrier, which may be too easy, the precursor alone still stops up to 650 °C in rev-vdW-DF2. Other residues, or fragments that don't reach bare C, can still shut the face, so that is no sign of stability either. Near or below the simulated amounts of C* and O*, DFT's layers rebuild the face or react, so their saturation is unsure, and a real face may go on reacting.", "rev-vdW-DF2": 498.0, "r²SCAN+rVV10": 573.0, "optB88-vdW": 523.0}, {"member": "Ti(N(CH3)2)2Cl2", "note": "None up to 923 K in RPBE. Perhaps lower in rev-vdW-DF2, r²SCAN+rVV10 and optB88-vdW. Any metal from the precursor by itself grows at this compound face's rates, though it would soon cover the face, so such growth may be false. The precursor's carbon has no sink in the model's main runs, so any that stays shuts the face, and limits the growth by assumption. A lack of deposition by the precursor alone, or a window's upper end, is therefore no sign that it's stable. In the other limit, if its carbon can also become graphite with no barrier, which may be too easy, the precursor alone first goes on depositing at 400 °C in rev-vdW-DF2. Only bare C atoms and chains become graphite, so any other fragments can jam the face, and delay that by over 100 K. Near or below the simulated amounts of C* and N*, DFT's layers rebuild the face or react, so their saturation is unsure, and a real face may go on reacting.", "rev-vdW-DF2": 323.0, "r²SCAN+rVV10": 323.0, "optB88-vdW": 323.0}, {"member": "Ti(N(CH3)2)3Cp", "note": "None up to 923 K in RPBE. Perhaps lower in rev-vdW-DF2 and r²SCAN+rVV10. With shared crowding, 348 K. The precursor's carbon has no sink in the model's main runs, so any that stays shuts the face, and limits the growth by assumption. A lack of deposition by the precursor alone, or a window's upper end, is therefore no sign that it's stable. In the other limit, if its carbon can also become graphite with no barrier, which may be too easy, the precursor alone still stops up to 650 °C in rev-vdW-DF2. Other residues, or fragments that don't reach bare C, can still shut the face, so that is no sign of stability either. Near or below the simulated amounts of C* and N*, DFT's layers rebuild the face or react, so their saturation is unsure, and a real face may go on reacting.", "rev-vdW-DF2": 323.0, "r²SCAN+rVV10": 323.0, "optB88-vdW": 348.0}, {"member": "Ti(N(CH3)2)4", "note": "None up to 923 K in RPBE. The precursor's carbon has no sink in the model's main runs, so any that stays shuts the face, and limits the growth by assumption. A lack of deposition by the precursor alone, or a window's upper end, is therefore no sign that it's stable. In the other limit, if its carbon can also become graphite with no barrier, which may be too easy, the precursor alone still stops up to 650 °C in rev-vdW-DF2. Other residues, or fragments that don't reach bare C, can still shut the face, so that is no sign of stability either. Near or below the simulated amounts of C*, CN* and N*, DFT's layers rebuild the face or react, so their saturation is unsure, and a real face may go on reacting."}, {"member": "TiCpCl3", "note": "None up to 923 K in RPBE. With shared crowding, 698 K. The precursor's carbon has no sink in the model's main runs, so any that stays shuts the face, and limits the growth by assumption. A lack of deposition by the precursor alone, or a window's upper end, is therefore no sign that it's stable. In the other limit, if its carbon can also become graphite with no barrier, which may be too easy, the precursor alone first goes on depositing at 425 °C in rev-vdW-DF2. Only bare C atoms and chains become graphite, so any other fragments can jam the face, and delay that by over 100 K.", "rev-vdW-DF2": 548.0, "r²SCAN+rVV10": 573.0, "optB88-vdW": 573.0}]}, {"quantity": "the lowest temperature at which the precursor by itself goes on depositing if its carbon can also become graphite with no barrier, in K", "methods_and_checks": ["Our own mean-field simulations of thermal ALD on one face of the film, every 25 °C from 50 to 650 °C, with rate constants from plane-wave DFT: rev-vdW-DF2's structures and vibrations, and each functional's single points. Doses are 10 Pa of the precursor for 2 s and 100 Pa of each co-reactant for 10 s. optB88-vdW is close kin to rev-vdW-DF2, and RPBE has no dispersion, which can give a molecule a false barrier to landing. The model has only the film's own surface and buries free carbon only where a quantity says so, so it can miss the decomposition that ends a real window. It assumes that by-products never return, so that an uphill cycle can run, that a dose of Si or B limits itself, and that just one layer of a compound film can react in a cycle, and mixes freely. It also assumes that H and a co-reactant's own species don't crowd the precursor's, though in DFT's layers they do. Many windows rest on that, so a note gives rev-vdW-DF2's value with shared crowding where it differs. Each cycle has its own list of steps, whose choice can change a carbon-bearing precursor's growth hundreds of times, and decide whether there is any. A full layer can jam, since a step's products need their whole size in it, which can give a false lack of growth. Growth can be very sensitive to those sizes: making one residue 7% smaller cut one cycle's a hundredfold, and giving fragments that differ only in H their own sizes, in place of one, moved some onsets by over 200 K, in several functionals alike. Growth counts as the film's where it's near its composition, the precursor doesn't go on depositing with its residues, and no one foreign solid stays favoured, with over one atom a nm² of its foreign elements on the face, through all the doses (in unlimited growth, the precursor's) of the last cycle, or of most of the last ones where they swing. One usually is after some dose, so a real film may be impure. Growth doesn't count as self-limited where a longer dose of the precursor, or of a co-reactant with Al or Zn, was found to raise the deposit steeply, to several layers. All four functionals put every checked deposition from a halide, a carbonyl or RuO4 too far uphill, by about half of its enthalpy's mean size, so a lack of growth, or etching, may be false even where they agree. This model missed our pass mark against published processes (70% of each outcome right, and temperatures within 50 K, better than guessing their median and 75% in order). So did an earlier version, whose cases guided its changes. It ran at its own doses, on flat faces, and is fitted to no case, but wasn't built blind to any. Growth counted, self-limited or not, at any temperature that the paper tried, unless one foreign solid stayed favoured. The figures are rev-vdW-DF2's. Its new cases are too few for a pass. Of 6 processes that grew the metal, it grew it in 3, but all of those are just old cases with one more dose. In 6 that grew an oxide or a nitride, it grew no metal, but nothing else either. For 7 precursors, its temperatures of decomposition were a mean 219 K from the published ones (42% of the absolute temperature; +162 K with its sign), or 120 K (23%; +40 K) if their carbon can become graphite, against 85 K for guessing their median. Many of the published ones are only upper bounds, and one is disputed. On the old cases, which are no test of the changes, it grew the metal in 19 of the 24 that did (RPBE in 4, and rev-vdW-DF2 in 2 if every adsorbate crowds every other), and wrongly in 3 of the 11 that didn't. It was off by 78 K (16%; +58 K) in 18 lowest reported temperatures of growth, against 47 K for guessing, and by 267 K (50%; +255 K) in 8 of decomposition, or 126 K (24%; +37 K) with graphite, against 86 K. Temperatures outside 50 to 650 °C count as those ends, and without graphite 9 of the 15 precursors didn't decompose below 650 °C. Most of the processes that grew the metal burn the ligands of Ru, Rh or Ir, and none confirms the model's growth from a chloride, or of a silicide or an aluminide. The model also missed our pass mark on published processes for Co, Cu, Ni, Pt, W and four nitrides, with no silicide or aluminide among them. They were listed beforehand, but the model was then changed after runs on closely related cycles, and a few weren't calculated. In rev-vdW-DF2 it grew the metal in 13 of 15 that did (7 if every adsorbate crowds every other, and 4 in RPBE), though two of those were only a Cu precursor's own decomposition. The count stayed at 13 until more of nitrogen's steps were added, which made it 14, but that came after these results had been seen, so the gain is no test. It grew the metal in just 2 of 12 more that had been set aside as poorer tests. It grew a conducting nitride in 2 of 10 that did, and only from 450 °C. Of 28 that gave an oxide, another nitride or nothing, it wrongly grew the conductor in 11 (4 with that crowding), and nothing in 14. With O₂ or O₃ as the only co-reactant, all 12 processes of Co, Cu, Ni and W really gave oxides, but it gave the metal in 7. It was off by a mean 122 K (23% of the absolute temperature; +89 K with its sign) in 11 lowest reported temperatures of growth, most of all on the nitrides, against 79 K for guessing their median. In 11 temperatures of decomposition, many only bounds and none on Cu or Ni, it was off by 264 K (51%; +264 K), or 135 K (26%; +84 K) with graphite, against 66 K. Those figures count as 650 °C the 2 that didn't grow below that, and the 7 that didn't decompose (1 with graphite)."], "members": [{"member": "Ti(C6H6)2", "note": "No temperature can be given in RPBE. With shared crowding, 648 K. The precursor's carbon has no sink in the model's main runs, so any that stays shuts the face, and limits the growth by assumption. A lack of deposition by the precursor alone, or a window's upper end, is therefore no sign that it's stable. In the other limit, if its carbon can also become graphite with no barrier, which may be too easy, the precursor alone first goes on depositing at 325 °C in rev-vdW-DF2. Only bare C atoms and chains become graphite, so any other fragments can jam the face, and delay that by over 100 K. Near or below the simulated amounts of C*, DFT's layers rebuild the face or react, so their saturation is unsure, and a real face may go on reacting.", "rev-vdW-DF2": 598.0, "r²SCAN+rVV10": 648.0, "optB88-vdW": 598.0}, {"member": "Ti(CH3)Cl3", "note": "With shared crowding, 498 K. Any metal from the precursor by itself grows at this compound face's rates, though it would soon cover the face, so such growth may be false. The precursor's carbon has no sink in the model's main runs, so any that stays shuts the face, and limits the growth by assumption. A lack of deposition by the precursor alone, or a window's upper end, is therefore no sign that it's stable. In the other limit, if its carbon can also become graphite with no barrier, which may be too easy, the precursor alone first goes on depositing at 175 °C in rev-vdW-DF2. Only bare C atoms and chains become graphite, so any other fragments can jam the face, and delay that by over 100 K. TiCl3 leaves as fast as its vapour pressure in the model allows at 200 °C in r²SCAN+rVV10. That rate is an upper bound, and the pressure can be several powers of ten off, so any etching, onset or end of growth there is unsure. Near or below the simulated amounts of C*, DFT's layers rebuild the face or react, so their saturation is unsure, and a real face may go on reacting.", "rev-vdW-DF2": 448.0, "optB88-vdW": 448.0}, {"member": "Ti(CH3CH(CH3)O)4", "note": "No temperature can be given in rev-vdW-DF2, r²SCAN+rVV10, optB88-vdW and RPBE. The precursor's carbon has no sink in the model's main runs, so any that stays shuts the face, and limits the growth by assumption. A lack of deposition by the precursor alone, or a window's upper end, is therefore no sign that it's stable. In the other limit, if its carbon can also become graphite with no barrier, which may be too easy, the precursor alone still stops up to 650 °C in rev-vdW-DF2. Other residues, or fragments that don't reach bare C, can still shut the face, so that is no sign of stability either. Near or below the simulated amounts of C* and O*, DFT's layers rebuild the face or react, so their saturation is unsure, and a real face may go on reacting."}, {"member": "Ti(N(CH3)2)2Cl2", "note": "No temperature can be given in RPBE. With shared crowding, 623 K. Any metal from the precursor by itself grows at this compound face's rates, though it would soon cover the face, so such growth may be false. The precursor's carbon has no sink in the model's main runs, so any that stays shuts the face, and limits the growth by assumption. A lack of deposition by the precursor alone, or a window's upper end, is therefore no sign that it's stable. In the other limit, if its carbon can also become graphite with no barrier, which may be too easy, the precursor alone first goes on depositing at 400 °C in rev-vdW-DF2. Only bare C atoms and chains become graphite, so any other fragments can jam the face, and delay that by over 100 K. Near or below the simulated amounts of C* and N*, DFT's layers rebuild the face or react, so their saturation is unsure, and a real face may go on reacting.", "rev-vdW-DF2": 673.0, "r²SCAN+rVV10": 798.0, "optB88-vdW": 648.0}, {"member": "Ti(N(CH3)2)3Cp", "note": "No temperature can be given in rev-vdW-DF2, r²SCAN+rVV10, optB88-vdW and RPBE. The precursor's carbon has no sink in the model's main runs, so any that stays shuts the face, and limits the growth by assumption. A lack of deposition by the precursor alone, or a window's upper end, is therefore no sign that it's stable. In the other limit, if its carbon can also become graphite with no barrier, which may be too easy, the precursor alone still stops up to 650 °C in rev-vdW-DF2. Other residues, or fragments that don't reach bare C, can still shut the face, so that is no sign of stability either. Near or below the simulated amounts of C* and N*, DFT's layers rebuild the face or react, so their saturation is unsure, and a real face may go on reacting."}, {"member": "Ti(N(CH3)2)4", "note": "No temperature can be given in rev-vdW-DF2, r²SCAN+rVV10, optB88-vdW and RPBE. The precursor's carbon has no sink in the model's main runs, so any that stays shuts the face, and limits the growth by assumption. A lack of deposition by the precursor alone, or a window's upper end, is therefore no sign that it's stable. In the other limit, if its carbon can also become graphite with no barrier, which may be too easy, the precursor alone still stops up to 650 °C in rev-vdW-DF2. Other residues, or fragments that don't reach bare C, can still shut the face, so that is no sign of stability either. Near or below the simulated amounts of C*, CN* and N*, DFT's layers rebuild the face or react, so their saturation is unsure, and a real face may go on reacting."}, {"member": "TiCpCl3", "note": "No temperature can be given in RPBE. With shared crowding, 723 K. The precursor's carbon has no sink in the model's main runs, so any that stays shuts the face, and limits the growth by assumption. A lack of deposition by the precursor alone, or a window's upper end, is therefore no sign that it's stable. In the other limit, if its carbon can also become graphite with no barrier, which may be too easy, the precursor alone first goes on depositing at 425 °C in rev-vdW-DF2. Only bare C atoms and chains become graphite, so any other fragments can jam the face, and delay that by over 100 K.", "rev-vdW-DF2": 698.0, "r²SCAN+rVV10": 773.0, "optB88-vdW": 698.0}]}, {"quantity": "the width of the film's window of self-limited growth up to 400 °C, in K (25 for each temperature in it)", "methods_and_checks": ["Our own mean-field simulations of thermal ALD on one face of the film, every 25 °C from 50 to 650 °C, with rate constants from plane-wave DFT: rev-vdW-DF2's structures and vibrations, and each functional's single points. Doses are 10 Pa of the precursor for 2 s and 100 Pa of each co-reactant for 10 s. optB88-vdW is close kin to rev-vdW-DF2, and RPBE has no dispersion, which can give a molecule a false barrier to landing. The model has only the film's own surface and buries free carbon only where a quantity says so, so it can miss the decomposition that ends a real window. It assumes that by-products never return, so that an uphill cycle can run, that a dose of Si or B limits itself, and that just one layer of a compound film can react in a cycle, and mixes freely. It also assumes that H and a co-reactant's own species don't crowd the precursor's, though in DFT's layers they do. Many windows rest on that, so a note gives rev-vdW-DF2's value with shared crowding where it differs. Each cycle has its own list of steps, whose choice can change a carbon-bearing precursor's growth hundreds of times, and decide whether there is any. A full layer can jam, since a step's products need their whole size in it, which can give a false lack of growth. Growth can be very sensitive to those sizes: making one residue 7% smaller cut one cycle's a hundredfold, and giving fragments that differ only in H their own sizes, in place of one, moved some onsets by over 200 K, in several functionals alike. Growth counts as the film's where it's near its composition, the precursor doesn't go on depositing with its residues, and no one foreign solid stays favoured, with over one atom a nm² of its foreign elements on the face, through all the doses (in unlimited growth, the precursor's) of the last cycle, or of most of the last ones where they swing. One usually is after some dose, so a real film may be impure. Growth doesn't count as self-limited where a longer dose of the precursor, or of a co-reactant with Al or Zn, was found to raise the deposit steeply, to several layers. All four functionals put every checked deposition from a halide, a carbonyl or RuO4 too far uphill, by about half of its enthalpy's mean size, so a lack of growth, or etching, may be false even where they agree. This model missed our pass mark against published processes (70% of each outcome right, and temperatures within 50 K, better than guessing their median and 75% in order). So did an earlier version, whose cases guided its changes. It ran at its own doses, on flat faces, and is fitted to no case, but wasn't built blind to any. Growth counted, self-limited or not, at any temperature that the paper tried, unless one foreign solid stayed favoured. The figures are rev-vdW-DF2's. Its new cases are too few for a pass. Of 6 processes that grew the metal, it grew it in 3, but all of those are just old cases with one more dose. In 6 that grew an oxide or a nitride, it grew no metal, but nothing else either. For 7 precursors, its temperatures of decomposition were a mean 219 K from the published ones (42% of the absolute temperature; +162 K with its sign), or 120 K (23%; +40 K) if their carbon can become graphite, against 85 K for guessing their median. Many of the published ones are only upper bounds, and one is disputed. On the old cases, which are no test of the changes, it grew the metal in 19 of the 24 that did (RPBE in 4, and rev-vdW-DF2 in 2 if every adsorbate crowds every other), and wrongly in 3 of the 11 that didn't. It was off by 78 K (16%; +58 K) in 18 lowest reported temperatures of growth, against 47 K for guessing, and by 267 K (50%; +255 K) in 8 of decomposition, or 126 K (24%; +37 K) with graphite, against 86 K. Temperatures outside 50 to 650 °C count as those ends, and without graphite 9 of the 15 precursors didn't decompose below 650 °C. Most of the processes that grew the metal burn the ligands of Ru, Rh or Ir, and none confirms the model's growth from a chloride, or of a silicide or an aluminide. The model also missed our pass mark on published processes for Co, Cu, Ni, Pt, W and four nitrides, with no silicide or aluminide among them. They were listed beforehand, but the model was then changed after runs on closely related cycles, and a few weren't calculated. In rev-vdW-DF2 it grew the metal in 13 of 15 that did (7 if every adsorbate crowds every other, and 4 in RPBE), though two of those were only a Cu precursor's own decomposition. The count stayed at 13 until more of nitrogen's steps were added, which made it 14, but that came after these results had been seen, so the gain is no test. It grew the metal in just 2 of 12 more that had been set aside as poorer tests. It grew a conducting nitride in 2 of 10 that did, and only from 450 °C. Of 28 that gave an oxide, another nitride or nothing, it wrongly grew the conductor in 11 (4 with that crowding), and nothing in 14. With O₂ or O₃ as the only co-reactant, all 12 processes of Co, Cu, Ni and W really gave oxides, but it gave the metal in 7. It was off by a mean 122 K (23% of the absolute temperature; +89 K with its sign) in 11 lowest reported temperatures of growth, most of all on the nitrides, against 79 K for guessing their median. In 11 temperatures of decomposition, many only bounds and none on Cu or Ni, it was off by 264 K (51%; +264 K), or 135 K (26%; +84 K) with graphite, against 66 K. Those figures count as 650 °C the 2 that didn't grow below that, and the 7 that didn't decompose (1 with graphite)."], "members": [{"member": "Ti(C6H6)2", "note": "The precursor's carbon has no sink in the model's main runs, so any that stays shuts the face, and limits the growth by assumption. A lack of deposition by the precursor alone, or a window's upper end, is therefore no sign that it's stable. In the other limit, if its carbon can also become graphite with no barrier, which may be too easy, the precursor alone first goes on depositing at 325 °C in rev-vdW-DF2. Only bare C atoms and chains become graphite, so any other fragments can jam the face, and delay that by over 100 K. No calculated solid limits how fast AlH3 can leave, so that volatility is assumed. Near or below the simulated amounts of C*, DFT's layers rebuild the face or react, so their saturation is unsure, and a real face may go on reacting.", "rev-vdW-DF2": 0.0, "r²SCAN+rVV10": 0.0, "optB88-vdW": 0.0, "RPBE": 0.0}, {"member": "Ti(CH3)Cl3", "note": "Any metal from the precursor by itself grows at this compound face's rates, though it would soon cover the face, so such growth may be false. The precursor's carbon has no sink in the model's main runs, so any that stays shuts the face, and limits the growth by assumption. A lack of deposition by the precursor alone, or a window's upper end, is therefore no sign that it's stable. In the other limit, if its carbon can also become graphite with no barrier, which may be too easy, the precursor alone first goes on depositing at 175 °C in rev-vdW-DF2. Only bare C atoms and chains become graphite, so any other fragments can jam the face, and delay that by over 100 K. No calculated solid limits how fast AlH3 can leave, so that volatility is assumed. TiCl3 leaves as fast as its vapour pressure in the model allows at 200 °C in r²SCAN+rVV10. That rate is an upper bound, and the pressure can be several powers of ten off, so any etching, onset or end of growth there is unsure. In rev-vdW-DF2 at 200 to 400 °C a dose converts or removes nearly all of the main solid in the one layer within reach, so with a deeper reach it might go on. Near or below the simulated amounts of C*, DFT's layers rebuild the face or react, so their saturation is unsure, and a real face may go on reacting.", "rev-vdW-DF2": 0.0, "r²SCAN+rVV10": 0.0, "optB88-vdW": 0.0, "RPBE": 0.0}, {"member": "Ti(CH3CH(CH3)O)4", "note": "The precursor's carbon has no sink in the model's main runs, so any that stays shuts the face, and limits the growth by assumption. A lack of deposition by the precursor alone, or a window's upper end, is therefore no sign that it's stable. In the other limit, if its carbon can also become graphite with no barrier, which may be too easy, the precursor alone still stops up to 650 °C in rev-vdW-DF2. Other residues, or fragments that don't reach bare C, can still shut the face, so that is no sign of stability either. Near or below the simulated amounts of C* and O*, DFT's layers rebuild the face or react, so their saturation is unsure, and a real face may go on reacting.", "rev-vdW-DF2": 0.0, "r²SCAN+rVV10": 0.0, "optB88-vdW": 0.0, "RPBE": 0.0}, {"member": "Ti(N(CH3)2)2Cl2", "note": "Any metal from the precursor by itself grows at this compound face's rates, though it would soon cover the face, so such growth may be false. The precursor's carbon has no sink in the model's main runs, so any that stays shuts the face, and limits the growth by assumption. A lack of deposition by the precursor alone, or a window's upper end, is therefore no sign that it's stable. In the other limit, if its carbon can also become graphite with no barrier, which may be too easy, the precursor alone first goes on depositing at 400 °C in rev-vdW-DF2. Only bare C atoms and chains become graphite, so any other fragments can jam the face, and delay that by over 100 K. No calculated solid limits how fast AlH3, AlH2Cl and AlHCl2 can leave, so that volatility is assumed. Near or below the simulated amounts of C* and N*, DFT's layers rebuild the face or react, so their saturation is unsure, and a real face may go on reacting.", "rev-vdW-DF2": 0.0, "r²SCAN+rVV10": 0.0, "optB88-vdW": 0.0, "RPBE": 0.0}, {"member": "Ti(N(CH3)2)3Cp", "note": "The precursor's carbon has no sink in the model's main runs, so any that stays shuts the face, and limits the growth by assumption. A lack of deposition by the precursor alone, or a window's upper end, is therefore no sign that it's stable. In the other limit, if its carbon can also become graphite with no barrier, which may be too easy, the precursor alone still stops up to 650 °C in rev-vdW-DF2. Other residues, or fragments that don't reach bare C, can still shut the face, so that is no sign of stability either. Near or below the simulated amounts of C* and N*, DFT's layers rebuild the face or react, so their saturation is unsure, and a real face may go on reacting.", "rev-vdW-DF2": 0.0, "r²SCAN+rVV10": 0.0, "optB88-vdW": 0.0, "RPBE": 0.0}, {"member": "Ti(N(CH3)2)4", "note": "The precursor's carbon has no sink in the model's main runs, so any that stays shuts the face, and limits the growth by assumption. A lack of deposition by the precursor alone, or a window's upper end, is therefore no sign that it's stable. In the other limit, if its carbon can also become graphite with no barrier, which may be too easy, the precursor alone still stops up to 650 °C in rev-vdW-DF2. Other residues, or fragments that don't reach bare C, can still shut the face, so that is no sign of stability either. No calculated solid limits how fast AlH3 can leave, so that volatility is assumed. Near or below the simulated amounts of C*, CN* and N*, DFT's layers rebuild the face or react, so their saturation is unsure, and a real face may go on reacting.", "rev-vdW-DF2": 0.0, "r²SCAN+rVV10": 0.0, "optB88-vdW": 0.0, "RPBE": 0.0}, {"member": "TiBr4", "note": "No calculated solid limits how fast AlH3 and AlH2Br can leave, so that volatility is assumed. TiBr3 leaves as fast as its vapour pressure in the model allows at 175 to 200 °C in rev-vdW-DF2; 200 to 275 °C in r²SCAN+rVV10; 200 to 250 °C in optB88-vdW. That rate is an upper bound, and the pressure can be several powers of ten off, so any etching, onset or end of growth there is unsure. In rev-vdW-DF2 at 250 to 400 °C a dose converts or removes nearly all of the main solid in the one layer within reach, so with a deeper reach it might go on.", "rev-vdW-DF2": 0.0, "r²SCAN+rVV10": 0.0, "optB88-vdW": 0.0, "RPBE": 0.0}, {"member": "TiCl4", "note": "No calculated solid limits how fast AlH3, AlHCl2 and AlH2Cl can leave, so that volatility is assumed. TiCl3 leaves as fast as its vapour pressure in the model allows at 175 to 225 °C in rev-vdW-DF2; 200 to 300 °C in r²SCAN+rVV10; 225 to 300 °C in optB88-vdW. That rate is an upper bound, and the pressure can be several powers of ten off, so any etching, onset or end of growth there is unsure. In rev-vdW-DF2 at 225 to 400 °C a dose converts or removes nearly all of the main solid in the one layer within reach, so with a deeper reach it might go on. Near or below the simulated amounts of Cl*, DFT's layers rebuild the face or react, so their saturation is unsure, and a real face may go on reacting.", "rev-vdW-DF2": 0.0, "r²SCAN+rVV10": 0.0, "optB88-vdW": 0.0, "RPBE": 0.0}, {"member": "TiCpCl3", "note": "The precursor's carbon has no sink in the model's main runs, so any that stays shuts the face, and limits the growth by assumption. A lack of deposition by the precursor alone, or a window's upper end, is therefore no sign that it's stable. In the other limit, if its carbon can also become graphite with no barrier, which may be too easy, the precursor alone first goes on depositing at 425 °C in rev-vdW-DF2. Only bare C atoms and chains become graphite, so any other fragments can jam the face, and delay that by over 100 K.", "rev-vdW-DF2": 0.0, "r²SCAN+rVV10": 0.0, "optB88-vdW": 0.0, "RPBE": 0.0}, {"member": "TiF4", "note": "No calculated solid limits how fast AlH3, AlHF2 and AlH2F can leave, so that volatility is assumed. AlF or AlF3 or TiF3 leaves as fast as its vapour pressure in the model allows at 275 to 450 °C in rev-vdW-DF2; 375 to 625 °C in r²SCAN+rVV10; 275 to 475 °C in optB88-vdW; 175 to 200 °C in RPBE. That rate is an upper bound, and the pressure can be several powers of ten off, so any etching, onset or end of growth there is unsure. In rev-vdW-DF2 at 275 to 400 °C a dose converts or removes nearly all of the main solid in the one layer within reach, so with a deeper reach it might go on.", "rev-vdW-DF2": 0.0, "r²SCAN+rVV10": 0.0, "optB88-vdW": 0.0, "RPBE": 0.0}, {"member": "TiI4", "note": "No calculated solid limits how fast AlH3 and AlH2I can leave, so that volatility is assumed. TiI3 (which is assumed to be as volatile as TiBr3) leaves as fast as its vapour pressure in the model allows at 175 to 225 °C in r²SCAN+rVV10; 200 to 225 °C in optB88-vdW. That rate is an upper bound, and the pressure can be several powers of ten off, so any etching, onset or end of growth there is unsure. In rev-vdW-DF2 at 250 to 400 °C a dose converts or removes nearly all of the main solid in the one layer within reach, so with a deeper reach it might go on.", "rev-vdW-DF2": 0.0, "r²SCAN+rVV10": 0.0, "optB88-vdW": 0.0, "RPBE": 0.0}], "agreement": {"margin": 25.0, "all methods but RPBE": {"on_each_member's_sign": {"agree": 0, "disagree": 0, "too_close_to_tell": 11}, "on_each_pair's_order": {"agree": 0, "disagree": 0, "too_close_to_tell": 55}}, "all methods": {"on_each_member's_sign": {"agree": 0, "disagree": 0, "too_close_to_tell": 11}, "on_each_pair's_order": {"agree": 0, "disagree": 0, "too_close_to_tell": 55}}, "r²SCAN+rVV10 against rev-vdW-DF2": {"on_each_member's_sign": {"agree": 0, "disagree": 0, "too_close_to_tell": 11}, "on_each_pair's_order": {"agree": 0, "disagree": 0, "too_close_to_tell": 55}, "mean_difference": 0.0, "mean_absolute_difference_as_percent_of_the_mean_size": null, "mean_absolute_difference_in_changes_between_members_as_percent_of_their_mean_size": null}, "optB88-vdW against rev-vdW-DF2": {"on_each_member's_sign": {"agree": 0, "disagree": 0, "too_close_to_tell": 11}, "on_each_pair's_order": {"agree": 0, "disagree": 0, "too_close_to_tell": 55}, "mean_difference": 0.0, "mean_absolute_difference_as_percent_of_the_mean_size": null, "mean_absolute_difference_in_changes_between_members_as_percent_of_their_mean_size": null}, "RPBE against rev-vdW-DF2": {"on_each_member's_sign": {"agree": 0, "disagree": 0, "too_close_to_tell": 11}, "on_each_pair's_order": {"agree": 0, "disagree": 0, "too_close_to_tell": 55}, "mean_difference": 0.0, "mean_absolute_difference_as_percent_of_the_mean_size": null, "mean_absolute_difference_in_changes_between_members_as_percent_of_their_mean_size": null}}}]}